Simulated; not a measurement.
{"material": "P6₃/mmc MoSe₂(0001) on P-3m1 Nd₂O₂Se(0001)", "family": "junctions of semiconductors and insulators", "design": {"substrate": "Nd2O2Se", "film": "MoSe2", "fit": 1}, "method": "One abrupt interface between two stoichiometric slabs in vacuum, at 0 K, with the film strained to the substrate. Indices are on the axes of each space group's standard setting. Each crystal was relaxed beforehand in r²SCAN+rVV10 in VASP. The learned potential PET-MAD ranked its faces and endings, and with D3 chose the arrangement, and but for magnetic metals and some other magnets set the film's thinning and inner displacements and each slab's far face, which DFT holds as they are. r²SCAN+rVV10 in our DFT code (PAW, 480 eV, dipole correction) relaxed up to 6 Å on each side of the interface, and the same atoms of each slab alone, for up to three pairs of endings. The values are those of the pair with the highest work of separation less the cost of its two cuts, which is the potential's less what the bare slabs gain in DFT. Band edges are those of the unstrained bulk crystals in HSE06, plus any spin–orbit shift from r²SCAN in VASP, lined up by the atoms' potentials in each slab's middle, and followed to the interface along any field there.", "check_against_measurements": {"summary": "The valence offsets were compared with published measurements on 103 pairs, whatever face was measured, and the conduction offsets on 40, many of them derived from measured gaps. They were 0.91 and 0.93 eV off (root mean square). Half of the valence offsets were within 0.38 eV, but 19 missed by over 1 eV, and the worst by 3.9 eV. Sorted afterwards, those with a face that is said to be made neutral by a partly filled plane, or with a warning of a field, did no better than predicting no change, and those with a gap of over 6 eV were about 1.2 eV off. The work and the dipole are unchecked. About a fifth of the library was added after this comparison: most of its magnets, ordered alloys and semimetals, every crystal of over 24 atoms, and those with Pr, Nd or a noble gas.", "properties": {"valence offset": {"bar": "missed, with a mean error in a change of 0.92 eV, against a bar of 0.35 and 1.76 for predicting no change", "least_change_taken_as_resolved": "0.95 eV"}, "conduction offset": {"bar": "missed, with a mean error in a change of 0.70 eV, against a bar of 0.35 and 1.42 for predicting no change", "least_change_taken_as_resolved": "0.95 eV"}}}, "warnings": ["The 4f electrons of Nd are held in the core, as for a trivalent atom, by pslibrary's PAW files with an added f projector that was set by agreement with VASP.", "In real Nd₂O₂Se, 4f levels can lie inside this gap, which may then be narrower, and neither code has them.", "Nothing tests how far the two crystals would react in time, or whether this interface could be grown. Other faces, endings or oxygen contents can give very different values."], "caution": "Some of these results are doubtful; see the notes after them.", "substrate": {"formula": "Nd2O2Se", "space_group": "P-3m1", "lattice_lengths_A": [3.991, 3.991, 7.023], "face": "(0001)", "cells_in_the_ending": 1, "outer_planes_before_relaxing": "O, Nd at 0.6 Å, Se at 2.6 Å", "on_the_relaxed_bare_face": "each element's outermost atom lies at a depth of 0.0 Å for O, 0.6 Å for Nd and 2.6 Å for Se", "hse06_gap_eV": 2.98, "r2scan_rvv10_gap_without_spin_orbit_coupling_eV": 2.46, "spin_orbit_coupling_included": true, "bare_ionisation_energy_eV": 4.86, "bare_electron_affinity_eV": 1.88}, "film": {"formula": "MoSe2", "space_group": "P6_3/mmc", "lattice_lengths_A": [3.31, 3.31, 13.126], "face": "(0001)", "cells_in_the_ending": 1, "outer_planes_before_relaxing": "Se, Mo at 1.7 Å", "on_the_relaxed_bare_face": "each element's outermost atom lies at a depth of 0.0 Å for Se and 1.6 Å for Mo", "note": "The lattice lengths are the unstrained crystal's, and the bare levels the strained film's.", "hse06_gap_eV": 1.4, "r2scan_rvv10_gap_without_spin_orbit_coupling_eV": 1.0, "spin_orbit_coupling_included": true, "bare_ionisation_energy_eV": 5.58, "bare_electron_affinity_eV": 4.18}, "fit": "4 cells of MoSe₂(0001) on 3 of Nd₂O₂Se(0001), with [2-1-10] along [1-100], in 41.4 Å² and 93 atoms; the film is strained by +4.4% and +4.4% in the plane and −2.3% along its normal", "values": {"valence_offset_eV": -0.58, "conduction_offset_eV": -2.16, "work_of_separation_J_per_m2": 0.37, "shortest_distance_across_A": 3.17, "interface_dipole_eV": 0.15, "alignment": "staggered (type II), with the lower conduction edge in MoSe₂ and the higher valence edge in Nd₂O₂Se"}, "standard_errors": {}, "definitions": {"valence_offset_eV": "The film's valence edge less the substrate's.", "conduction_offset_eV": "The film's conduction edge less the substrate's.", "work_of_separation_J_per_m2": "The energy to part the interface into two relaxed slabs, with the film still strained.", "shortest_distance_across_A": "The shortest distance between an atom of the substrate and one of the film.", "interface_dipole_eV": "How far joining raises the film's levels against the substrate's, from where a common vacuum level puts them."}, "search": ["the learned potential PET-MAD, with D3's dispersion, relaxed 32 placings, and has a work of separation of 0.55 J/m² for this one", "Nd₂O₂Se ends, before relaxing and in one cell of its face, in O, Nd at 0.6 Å, Se at 2.6 Å", "MoSe₂ ends, before relaxing and in one cell of its face, in Se, Mo at 1.7 Å", "the potential has no spin, and was given La in place of Nd"], "other_endings": [], "bonding": "shortest distance across 3.17 Å (Se–O, the film's atom first); contacts within 1.17 times their covalent radii and 0.7 Å of both atoms' shortest: Se–Nd 2.4 per nm² at 3.65 Å", "structure": {"cell_A": [[0.0, 6.912, 0.0], [-5.986, -3.456, 0.0], [0.0, 0.0, 60.48]], "symbols": "O Nd Se Nd O O Nd Se Nd O O Nd Se Nd O O Nd Se Nd O O Nd Se Nd O O Nd Se Nd O O Nd Se Nd O O Nd Se Nd O O Nd Se Nd O Se Mo Se Se Mo Se Se Mo Se Se Mo Se Se Mo Se Se Mo Se Se Mo Se Se Mo Se Se Mo Se Se Mo Se Se Mo Se Se Mo Se Se Mo Se Se Mo Se Se Mo Se Se Mo Se", "substrate_atoms": 45, "positions_from_the_learned_potential_A": [[-3.99, 2.3, 7.69], [-2.0, 1.15, 8.27], [-3.99, 0.0, 10.37], [-3.99, 2.3, 12.48], [-2.0, 1.15, 13.08], [-3.99, 2.3, 14.85], [-2.0, 1.15, 15.45], [-3.99, 0.0, 17.48], [-3.99, 2.3, 19.5], [-2.0, 1.15, 20.11], [-3.99, 2.3, 21.87], [-2.0, 1.15, 22.55], [-4.0, -0.01, 24.6], [-3.99, 2.3, 26.73], [-2.03, 1.13, 27.21], [-0.0, 2.3, 7.69], [-3.99, -2.3, 8.27], [-0.0, 0.0, 10.37], [0.0, 2.3, 12.48], [-3.99, -2.3, 13.08], [0.0, 2.3, 14.85], [-3.99, -2.3, 15.45], [0.0, 0.0, 17.48], [0.0, 2.3, 19.5], [-3.99, -2.3, 20.11], [0.0, 2.3, 21.87], [-3.99, 4.6, 22.55], [-0.01, 0.01, 24.61], [-5.98, -1.16, 26.77], [-3.99, -2.3, 27.25], [-2.0, 5.76, 7.69], [-0.0, 4.61, 8.27], [-2.0, 3.46, 10.37], [-2.0, 5.76, 12.48], [-5.99, 1.15, 13.08], [-2.0, 5.76, 14.85], [-5.99, 1.15, 15.45], [-2.0, 3.46, 17.48], [-2.0, 5.76, 19.5], [-5.99, 1.15, 20.11], [-2.0, 5.76, 21.87], [-5.99, 1.15, 22.55], [-1.99, 3.46, 24.61], [-2.0, 5.75, 26.75], [-5.96, 1.14, 27.24], [-3.24, 1.22, 52.79], [-4.24, 2.95, 51.18], [-3.24, 1.23, 49.57], [-4.24, 2.95, 46.36], [-3.24, 1.22, 44.74], [-4.24, 2.95, 43.13], [-3.24, 1.22, 39.95], [-4.24, 2.95, 38.33], [-3.24, 1.22, 36.71], [-4.22, 2.98, 33.5], [-3.22, 1.25, 31.89], [-4.22, 2.97, 30.28], [-3.24, 4.68, 52.79], [-4.24, -0.5, 51.18], [-3.24, 4.68, 49.57], [-4.24, -0.51, 46.36], [-3.24, 4.68, 44.74], [-4.24, -0.51, 43.13], [-3.24, 4.68, 39.95], [-4.24, -0.51, 38.33], [-3.24, 4.68, 36.71], [-4.21, -0.48, 33.5], [-3.23, 4.71, 31.89], [-4.22, -0.47, 30.27], [-0.25, 2.95, 52.79], [-1.25, 4.68, 51.18], [-0.25, 2.95, 49.57], [-1.24, 4.68, 46.36], [-0.25, 2.95, 44.74], [-1.24, 4.68, 43.13], [-0.25, 2.95, 39.95], [-1.24, 4.68, 38.33], [-0.25, 2.95, 36.71], [-1.23, 4.7, 33.5], [-0.22, 2.98, 31.9], [-1.24, 4.72, 30.29], [-0.25, 6.41, 52.79], [-1.25, 1.23, 51.18], [-0.25, 6.41, 49.57], [-1.24, 1.22, 46.36], [-0.25, 6.41, 44.74], [-1.24, 1.22, 43.13], [-0.25, 6.4, 39.95], [-1.24, 1.22, 38.33], [-0.25, 6.41, 36.71], [-1.22, 1.26, 33.51], [-0.23, 6.44, 31.9], [-1.21, 1.26, 30.3]], "relaxed_positions_A": [[-3.99, 2.3, 7.69], [-2.0, 1.15, 8.27], [-3.99, 0.0, 10.37], [-3.99, 2.3, 12.48], [-2.0, 1.15, 13.08], [-3.99, 2.3, 14.85], [-2.0, 1.15, 15.45], [-3.99, 0.0, 17.48], [-3.99, 2.3, 19.5], [-2.0, 1.15, 20.11], [-3.99, 2.3, 21.87], [-2.0, 1.15, 22.49], [-3.99, -0.0, 24.52], [-3.99, 2.3, 26.57], [-2.01, 1.14, 27.11], [-0.0, 2.3, 7.69], [-3.99, -2.3, 8.27], [-0.0, 0.0, 10.37], [0.0, 2.3, 12.48], [-3.99, -2.3, 13.08], [0.0, 2.3, 14.85], [-3.99, -2.3, 15.45], [0.0, 0.0, 17.48], [0.0, 2.3, 19.5], [-3.99, -2.3, 20.11], [0.0, 2.3, 21.87], [-3.99, 4.61, 22.49], [-0.0, -0.0, 24.52], [-5.98, -1.16, 26.56], [-3.99, -2.3, 27.12], [-2.0, 5.76, 7.69], [-0.0, 4.61, 8.27], [-2.0, 3.46, 10.37], [-2.0, 5.76, 12.48], [-5.99, 1.15, 13.08], [-2.0, 5.76, 14.85], [-5.99, 1.15, 15.45], [-2.0, 3.46, 17.48], [-2.0, 5.76, 19.5], [-5.99, 1.15, 20.11], [-2.0, 5.76, 21.87], [-5.99, 1.15, 22.49], [-2.0, 3.45, 24.52], [-2.0, 5.75, 26.56], [-5.97, 1.14, 27.12], [-3.22, 1.26, 52.66], [-4.22, 2.99, 51.05], [-3.22, 1.26, 49.44], [-4.22, 2.98, 46.23], [-3.22, 1.26, 44.61], [-4.22, 2.98, 43.0], [-3.22, 1.26, 39.82], [-4.22, 2.98, 38.2], [-3.22, 1.26, 36.58], [-4.22, 2.98, 33.38], [-3.21, 1.26, 31.77], [-4.21, 2.98, 30.16], [-3.22, 4.72, 52.66], [-4.22, -0.47, 51.05], [-3.22, 4.72, 49.44], [-4.22, -0.47, 46.23], [-3.22, 4.71, 44.61], [-4.22, -0.47, 43.0], [-3.22, 4.71, 39.82], [-4.22, -0.47, 38.2], [-3.22, 4.71, 36.58], [-4.22, -0.46, 33.38], [-3.23, 4.72, 31.77], [-4.21, -0.46, 30.16], [-0.23, 2.99, 52.66], [-1.23, 4.72, 51.05], [-0.23, 2.99, 49.44], [-1.23, 4.71, 46.23], [-0.23, 2.98, 44.61], [-1.22, 4.71, 43.0], [-0.23, 2.98, 39.82], [-1.23, 4.71, 38.2], [-0.23, 2.99, 36.58], [-1.23, 4.72, 33.38], [-0.23, 3.0, 31.77], [-1.25, 4.73, 30.16], [-0.23, 6.44, 52.66], [-1.23, 1.26, 51.05], [-0.23, 6.44, 49.44], [-1.23, 1.26, 46.23], [-0.23, 6.44, 44.61], [-1.22, 1.26, 43.0], [-0.23, 6.44, 39.82], [-1.23, 1.26, 38.2], [-0.23, 6.44, 36.58], [-1.22, 1.27, 33.39], [-0.23, 6.44, 31.77], [-1.21, 1.27, 30.17]], "largest_force_eV_per_A": 0.025}, "notes_on_the_results": {"warnings": ["The slab of Nd₂O₂Se carries a field, by which its levels are put 0.21 eV higher at the interface than in its middle. The values are less sure for that."]}, "run_times": ["structure search with the learned potential PET-MAD and D3 (93 atoms): 93 s on 16 vCPUs (AMD EPYC).", "r²SCAN+rVV10 potentials and edges of a bulk crystal in our DFT code, 2 runs (5 to 6 atoms): 5 s each on 16 vCPUs (AMD EPYC).", "HSE06 band edges of a bulk crystal in our DFT code (5 atoms): 28 s on 16 vCPUs (AMD EPYC).", "HSE06 band edges of a bulk crystal in our DFT code (6 atoms): 9 s on 16 vCPUs (AMD EPYC).", "r²SCAN+rVV10 relaxation of a slab in our DFT code, 3 runs (45 to 93 atoms): 98 to 853 s each on 16 vCPUs (Intel Xeon).", "r²SCAN+rVV10 single point of a slab in our DFT code, 3 runs (45 to 93 atoms): 58 to 307 s each on 16 vCPUs (Intel Xeon)."]}